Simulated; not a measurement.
{"property": "local vibrational modes of a defect", "host": "silicon", "formula": "Si", "defect": "C on a site of Si paired with a vacancy of Si", "symbol": "C_Si–v_Si", "charge": "-2", "space_group_of_the_host": "Fd-3m", "series": ["Local modes of C on a site of Si paired with another defect, in silicon", "Local modes of C_Si–v_Si in silicon, by charge", "Local modes of C_Si–v_Si(-2) across hosts"], "method": "Every value is calculated by DFT, and not measured, in the plane-wave PAW program VASP 6.6.1, and is in the meta-GGA r²SCAN unless it's under another method's name. The cell has 216 sites, on the lattice of r²SCAN in our DFT code, with one mean-value k-point, a cutoff of 500 eV and the PAW files C_GW_new and Si. Its charge has a uniform background, and its forces no correction for that. Each run began with a rough one in PBEsol, from neutral atoms, whose mismatch in charge can set off a BRMIX warning there. The form and spin that it starts from were the lowest at this charge in HSE06, in a search of many sites, shapes and spins in our DFT code, on an earlier build, in which this charge is stable for some Fermi levels. That leaves out states whose carrier spreads into the host's bands. Such a search misses a lower form in about 4% of cases. r²SCAN relaxed that start, and moved the light atom (C#1) by ±0.02 Å along three axes. The other force constants began as the perfect supercell's in r²SCAN, with guessed springs for new bonds. Those that a local mode needs were then calculated, by further moves along it, until at least 95% of it lay along calculated moves. That analysis is by our own code. To compare methods, r²SCAN, the screened hybrid HSE06 and the GGAs PBEsol and RPBE were each set to relax the defect in a cell of 64 sites with one k-point, and to move it there along the highest of those modes, up to three (only the highest of a degenerate set), allowing for a small change in their shape. All keep that one lattice. Each method's own would change its values. There is no dispersion term, spin–orbit coupling, temperature or zero-point expansion of the lattice.", "lab_check": "For modes of heavier atoms, r²SCAN passed a check against 45 measured lines in semiconductors, with none in an oxide. It found no mode for one. Its harmonic values of the rest were 2.0% off on average and 9% at worst, and its changes between defects in one host were 8% off, with the right sign in 269 of the 270 that were over 3%. HSE06 was about 2% off, and PBEsol and RPBE 3 to 4% too low. Over both H and heavier atoms, 45 isotope shifts were 4.6% off. Most of the measured lines were read in abstracts, reviews and tables, and no mode in a gap of the host's bands was among them.", "known_error": "In four defects in silicon, a 2×2×2 k-mesh changed the local modes in this cell by at most 1.3%. But it changed the two of H beside Pt by 6% and 25%, and H beside Ag didn't converge on it, so a defect with a deep level and a soft bond can be much further off. Harder PAW files at 950 eV changed 115 defects' modes by 0.5% on average and 7% at most. Moving every atom changed three defects' by at most 0.2%. A mode near a band's edge can count as local in one cell and not in another, and one can be missed if it's weakly localised, above all in a gap, or if it lies mostly on a displaced neighbour. Under 1,000 cm⁻¹ HSE06's values, which come from its forces, are now and then rough. ", "definitions": "A local mode here lies outside the perfect crystal's phonon bands (over 1% above their top, or in a gap and 2.5% clear of them), and has at least 30% of its kinetic energy on the light atoms and their neighbours. The defect's other atoms may have modes of their own, which are given apart, and only where they were calculated and lie over 2% above the bands. The point group is that of the atoms within about 3 Å of the defect, to 0.05 Å. Modes that it makes degenerate are given as one, at their mean, since the cell's shape and its k-points can split them, and can lower the point group too. Wavenumbers are harmonic unless they're called anharmonic, and are for each element's commonest isotope. Whether a mode shows in infrared absorption or Raman scattering isn't calculated. A light atom's force constants and own wavenumbers are with every other atom held, along its three principal axes, and aren't lines of a spectrum. Its quartiles are those of the wavenumbers among which its kinetic energy along that axis is shared once all atoms move. Inside the host's bands these are rough, since they rest mostly on the perfect crystal's force constants, and are no sharp lines. A small v is a vacancy.", "notes": ["In the search this charge was stable over less than 0.15 eV of Fermi levels in HSE06 and not stable in r²SCAN, so it may not occur in equilibrium.", "In the search another spin lay within about 0.1 eV, so its spin is undecided."], "structure_in_r²SCAN": {"shape": "One C lies 0.50 Å from a 4-fold site of Si, with 3 Si at 1.86 to 1.87 Å. A 4-fold site of Si is empty, 2.86 Å from the C.", "point_group": "C1, but within 0.15 Å of Cs", "atoms_Å": {"C#1": "0.000 0.000 0.000", "Si#2": "0.924 1.330 0.921", "Si#3": "0.922 -0.910 -1.341", "Si#4": "-1.347 -0.911 0.919", "Si#5": "-2.745 0.866 -2.677"}, "largest_force_left_eV/Å": 0.006}, "electrons_in_r²SCAN": {"net_spin_μB": 0, "least_gap_within_one_spin_at_the_k_point_eV": 0.6, "energies_of_other_net_spins_above_it_unrelaxed_with_64_sites_and_one_k_point_eV": {"2 μB": 0.43}}, "top_of_the_host's_phonon_bands_in_r²SCAN": "519 cm⁻¹, from the force constants of a perfect cell of 216 sites.", "local_modes": [{"r²SCAN_wavenumber_cm⁻¹": 784, "degeneracy": 1, "lies": "51% above the host's phonon bands", "shares_of_its_kinetic_energy": {"C#1": 0.81, "Si#3": 0.1, "Si#2": 0.09}, "moves_for_a_longest_of_1": {"C#1": "-0.02 0.69 0.72", "Si#2": "-0.09 -0.16 -0.12", "Si#3": "0.09 -0.12 -0.16"}, "changes_of_bonds_with_those_moves": {"C#1–Si#2": -1.06, "C#1–Si#3": 1.09}, "direction_of_C#1's_move": "2° from a ⟨110⟩ direction", "isotopes_in_r²SCAN": [{"change": "¹³C in place of ¹²C at C#1", "wavenumber_cm⁻¹": 759, "shift_cm⁻¹": -24.7}], "by_method_with_64_sites_and_one_k_point_cm⁻¹": {"r²SCAN": 774, "HSE06": 788, "PBEsol": 774, "RPBE": 766}, "methods'_range_as_%_of_their_mean": 2.8}, {"r²SCAN_wavenumber_cm⁻¹": 778, "degeneracy": 1, "lies": "50% above the host's phonon bands", "shares_of_its_kinetic_energy": {"C#1": 0.81, "Si#4": 0.12, "Si#2": 0.04, "Si#3": 0.03}, "moves_for_a_longest_of_1": {"C#1": "0.82 0.42 -0.39", "Si#2": "-0.09 -0.10 -0.04", "Si#3": "-0.09 0.03 0.09", "Si#4": "-0.18 -0.12 0.12"}, "changes_of_bonds_with_those_moves": {"C#1–Si#2": -0.66, "C#1–Si#3": -0.6, "C#1–Si#4": 1.24}, "direction_of_C#1's_move": "20° from a ⟨111⟩ direction", "isotopes_in_r²SCAN": [{"change": "¹³C in place of ¹²C at C#1", "wavenumber_cm⁻¹": 754, "shift_cm⁻¹": -24.6}, {"change": "³⁰Si in place of ²⁸Si at Si#4", "wavenumber_cm⁻¹": 775, "shift_cm⁻¹": -3.0}], "by_method_with_64_sites_and_one_k_point_cm⁻¹": {"r²SCAN": 746, "HSE06": 762, "PBEsol": 744, "RPBE": 739}, "methods'_range_as_%_of_their_mean": 3.1}], "light_atoms_in_r²SCAN": [{"atom": "C#1", "neighbours_Å": {"Si#2": 1.863, "Si#3": 1.865, "Si#4": 1.868}, "principal_axes": [{"axis": "0.05 -0.68 -0.74", "force_constant_eV/Å²": 22.5, "own_wavenumber_cm⁻¹": 714, "quartiles_cm⁻¹": [780, 780, 780]}, {"axis": "0.82 0.45 -0.36", "force_constant_eV/Å²": 22.2, "own_wavenumber_cm⁻¹": 709, "quartiles_cm⁻¹": [780, 780, 780]}, {"axis": "0.57 -0.58 0.58", "force_constant_eV/Å²": 4.55, "own_wavenumber_cm⁻¹": 321, "quartiles_cm⁻¹": [260, 260, 380]}]}], "bonds_by_method_with_64_sites_and_one_k_point_Å": {"mean from C#1 to Si#2, Si#3 and Si#4": {"r²SCAN": 1.875, "HSE06": 1.872, "PBEsol": 1.876, "RPBE": 1.882}}, "host_crystal": {"primitive_cell_Å": ["0.0000 2.7221 -2.7221", "-2.7221 -2.7221 0.0000", "0.0000 2.7221 2.7221"], "supercell_matrices": {"216 sites": [[-3, -6, -3], [-3, 0, 3], [-3, 0, -3]], "64 sites": [[-2, -4, -2], [-2, 0, 2], [-2, 0, -2]]}}, "run_times": ["r²SCAN relaxation, force constants and local modes, in VASP, in the main cell (215 atoms): 2,089 s on 32 vCPUs (Intel Xeon).", "r²SCAN relaxation and displacements, in VASP, in the small cell (63 atoms): 322 s on 16 vCPUs (AMD EPYC).", "HSE06 relaxation and displacements, in VASP, in the small cell (63 atoms): 925 s on 16 vCPUs (Intel Xeon).", "PBEsol relaxation and displacements, in VASP, in the small cell (63 atoms): 134 s on 16 vCPUs (AMD EPYC).", "RPBE relaxation and displacements, in VASP, in the small cell (63 atoms): 100 s on 16 vCPUs (AMD EPYC).", "r²SCAN single point at another spin, in VASP, in the small cell (63 atoms): 77 s on 16 vCPUs (AMD EPYC)."]}